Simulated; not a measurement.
{"reaction": "Si(CH3)4 + Si2H6 → SiH(CH3)3 + CH3SiH2SiH3", "what": "Exchange of ligands in the gas: CH3 on Si changes places with H on the Si of Si2H6.", "about": "One reaction of two uncharged molecules in the gas. The first is a precursor for atomic layer or chemical vapour deposition, a fragment of one or the product of its earlier exchanges, and the other a co-reactant, etchant, by-product or radical that it may meet. Such reactions run where doses overlap, and are only analogues of those on a surface. The reaction was listed by rule, so the same pair may react faster in another way, and its molecules may never have been made. Each is taken as a monomer, though some, such as BH3 and many of Al's, dimerise. Formulas show which atoms are joined, and no multiple bonds.", "method": {"program": "PySCF 2.15.1, in Gaussian basis sets with density fitting. Elements beyond Kr have scalar-relativistic core potentials, and lighter ones no relativity.", "search": "The learned potential OrbMol-v2 searched each molecule's shapes, conformers and spins. It sought the path from random guesses with the bonds half made, and by drawing the free molecules together, and followed each saddle down on both sides. Isomers of one complex are taken to interconvert freely.", "structures": "The lowest few forms of each molecule and the lowest path's saddles were relaxed in ωB97X-D3(BJ), in def2-TZVP with def2-SVP on C and H. So were that path's intermediates, and the reactants' complex and the deepest one where the potential binds them by over 34 kJ/mol, in one whole spin. That functional also gave the harmonic vibrations (by finite differences), the dipoles, the Mayer bond orders and the Hirshfeld charges, whose free atoms are spherical, spin-restricted Hartree–Fock ones.", "energies": "Single points on those structures in def2-TZVPD, with no counterpoise correction. ωB97M-V is the main method, and each molecule has the spin that is lowest in it. Open shells are unrestricted, and so is a singlet saddle, pair's complex or molecule with a partly filled d shell, where ωB97X-D3(BJ) finds that lower. Those states were tested for stability only in that functional, from which the others start. The d⁰ molecules of Cr, Ru and Os were tested too, unless a doubt says otherwise, but are taken as open shells only where all four functionals prefer that by 8 kJ/mol or more, since exact exchange favours it. Other singlet molecules are restricted and untested. r²SCAN has no exact exchange, and usually puts barriers too low. Spin–orbit coupling is left out, but for the levels of free O, OH and halogen atoms, which are from separate first-order PBE0 runs in our DFT code.", "CCSD(T)": "On restricted Hartree–Fock orbitals with a frozen core, in def2-TZVPP, plus MP2's change on going to def2-QZVPP. It isn't extrapolated to a complete basis. Transition metals' outer s and p shells, and the d shells of Ga to Br and In to I, are correlated in these valence bases with no counterpoise correction, which overbinds their saddles and complexes (by up to 26 kJ/mol, or 39%, in a few tests in MP2).", "thermal_terms": "Ideal gases at 1 bar, of rigid rotors with unscaled harmonic vibrations, each in one conformer. The entropy of modes under about 100 cm⁻¹ is damped by Grimme's formula. All the methods share these terms.", "rates": "Transition-state theory from the free reactants over each saddle, with Eckart's tunnelling. That is in series with their meeting, as hard spheres 5 Å across, and with the products' parting, by detailed balance with such a meeting (or for a single product, with its falling apart at kT/h). They're forward rates, in the limit of high pressure, with any complex in a steady state. An error of 10 kJ/mol changes one eightfold at 300 °C. The shared entropies' error can be tenfold too, and isn't in the spread."}, "known_errors": ["Against measurements on small molecules, ωB97M-V missed three of our five marks. Its reaction enthalpies are off by 7 kJ/mol on average (8%) in 27 cases with no transition metal, which passed, and by 20 (24%) in 14 with one, which missed. Its 16 rates of abstraction are off threefold on average, which passed. Its 12 other rates are off twentyfold, and their changes between like cases by 106%, which missed. The worst are its only two of transition metals: Ti(NMe2)4 with NH3 is ten million times too slow, for no known reason, and Fe(CO)4 with H2, which changes spin, 20,000 times too fast. Its 20 activation energies are off by 7 kJ/mol (42%), which missed. In that order CCSD(T), which lacks that Ti case, is off by 6%, 16%, elevenfold, eightfold and 21%. Four more cases have no calculated rate. Nearly all the rates are of silanes and germanes, and none is of Mo, W, Ru, Rh or Ir, nor of an exchange between centres, a silylation, an addition to an oxo or a transfer of O.", "In 47 random cases with a rate, most of them small, a separate search from other random starts gave one over ten times higher in 1 (2%), by 300,000 times, and over ten times lower in 2.", "DFT refines only the potential's lowest saddle for a stage, unless that fails. "], "molecules": {"Si(CH3)4": {"spin": "singlet", "reacting_bonds": ["Si–C 1.88 Å, order 1.12"], "charges_e": ["Si +0.39"], "dipole_D": 0.0, "symmetry_number": 12}, "Si2H6": {"spin": "singlet", "reacting_bonds": ["Si–H 1.49 Å, order 0.95"], "charges_e": ["Si +0.20"], "dipole_D": 0.0, "symmetry_number": 6}, "SiH(CH3)3": {"spin": "singlet", "reacting_bonds": ["Si–H 1.49 Å, order 0.94"], "charges_e": ["Si +0.36"], "dipole_D": 0.64, "symmetry_number": 3}, "CH3SiH2SiH3": {"spin": "singlet", "reacting_bonds": ["Si–C 1.88 Å, order 1.11"], "charges_e": ["Si +0.23"], "dipole_D": 0.92, "symmetry_number": 1}}, "reaction_enthalpy_at_298_K_kJ_mol": {"ωB97M-V": 7.7, "PW6B95-D3(BJ)": 5.7, "PBE0-D3(BJ)": 6.3, "r²SCAN-D4": 7.1, "CCSD(T)": 7.6, "range": "2.0 kJ/mol, of values near zero", "signs": "agree"}, "of_which_zero_point_kJ_mol": 2.4, "reaction_entropy_at_298_K_J_mol_K": 28.9, "ωB97M-V_reaction_free_energy_at_1_bar_kJ_mol": {"100 °C": -2.9, "200 °C": -5.4, "300 °C": -7.9, "400 °C": -10.3}, "paths": [{"whole_spin": "singlet", "tries": 128, "path": "The lowest found. A lower one may exist.", "stages": [{"saddle_between": "the reactants' complex and the products' complex, by descents on the potential, whose saddle is like this one", "imaginary_mode_cm-1": "435i", "enthalpy_over_the_free_reactants_at_298_K_kJ_mol": {"ωB97M-V": 293.7, "PW6B95-D3(BJ)": 281.4, "PBE0-D3(BJ)": 277.0, "r²SCAN-D4": 283.3, "CCSD(T)": 301.8, "range": "24.8 kJ/mol, 9% of their mean size", "signs": "agree"}, "of_which_zero_point_kJ_mol": 8.8, "entropy_at_298_K_J_mol_K": -155.2, "parting": ["Si–C 2.18 Å, order 0.51", "Si–H 1.64 Å, order 0.43"], "forming": ["Si–H 1.74 Å, order 0.39", "Si–C 2.12 Å, order 0.62"], "other_bonds_between_the_two": ["Si–Si 2.64 Å, order 0.31"], "charge_on_the_first_reactants_atoms_e": 0.13, "structure_Å": "C 0.00 0.00 0.00; H -0.23 0.65 0.86; H 0.35 -0.96 0.39; H 0.84 0.54 -0.46; Si -0.45 -0.19 -2.13; C 0.04 1.41 -2.97; H 0.92 1.26 -3.63; H -0.79 1.79 -3.58; H 0.30 2.19 -2.24; C 1.09 -1.31 -2.23; H 1.26 -1.55 -3.29; H 2.01 -0.85 -1.84; H 0.94 -2.27 -1.70; C -1.67 -1.28 -3.06; H -1.20 -1.57 -4.01; H -1.89 -2.21 -2.51; H -2.62 -0.77 -3.27; Si -2.83 2.23 0.43; H -3.76 2.73 -0.61; H -1.64 3.13 0.44; H -3.49 2.34 1.76; Si -2.11 0.08 -0.10; H -1.82 0.72 -1.59; H -3.15 -0.77 -0.77; H -2.03 -0.67 1.21"}]}], "rates": {"°C": [100, 200, 300, 400], "log10_rate_constant_cm3_per_molecule_and_s": {"ωB97M-V": [-55.7, -46.9, -41.2, -37.2], "PW6B95-D3(BJ)": [-54.0, -45.6, -40.1, -36.3], "PBE0-D3(BJ)": [-53.4, -45.1, -39.7, -35.9], "r²SCAN-D4": [-54.2, -45.8, -40.3, -36.4], "CCSD(T)": [-56.8, -47.9, -42.0, -37.9], "range": [3.4, 2.8, 2.3, 2.0]}, "ωB97M-V_log10_chance_per_collision": [-46.2, -37.6, -31.9, -27.9], "ωB97M-V_limited_at_300_°C_by": "a saddle", "ωB97M-V_tunnelling_factor_at_the_highest_saddle": [1.1, 1.1, 1.1, 1.0]}, "run_times": ["search over shapes, conformers and spins, with the learned potential OrbMol-v2, 4 runs (8 to 17 atoms): 12 to 30 s each on 4 vCPUs (AMD EPYC, Intel Xeon).", "ωB97X-D3(BJ) relaxations and vibrations, and single points in four functionals, in PySCF (17 atoms): 282 s on 8 vCPUs (AMD EPYC).", "ωB97X-D3(BJ) relaxations and vibrations, and single points in four functionals, in PySCF, 3 runs (8 to 14 atoms): 60 to 213 s each on 4 vCPUs (AMD EPYC).", "search for a reaction's path, with the learned potential OrbMol-v2, 2 runs (25 atoms): 383 to 478 s each on 16 vCPUs (Intel Xeon).", "ωB97X-D3(BJ) saddle search and vibrations, and single points in four functionals, in PySCF (25 atoms): 2,454 s on 8 vCPUs (AMD EPYC).", "CCSD(T) in a triple-zeta basis, and MP2 in that and a quadruple-zeta one, in PySCF (25 atoms): 4,359 s on 32 vCPUs (Intel Xeon).", "CCSD(T) in a triple-zeta basis, and MP2 in that and a quadruple-zeta one, in PySCF (17 atoms): 1,135 s on 16 vCPUs (AMD EPYC).", "CCSD(T) in a triple-zeta basis, and MP2 in that and a quadruple-zeta one, in PySCF (8 atoms): 59 s on 4 vCPUs (AMD EPYC).", "CCSD(T) in a triple-zeta basis, and MP2 in that and a quadruple-zeta one, in PySCF, 2 runs (11 to 14 atoms): 127 to 525 s each on 8 vCPUs (AMD EPYC, Intel Xeon)."]}